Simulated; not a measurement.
{"property": "local vibrational modes of a defect", "host": "α-quartz SiO₂", "formula": "SiO2", "defect": "B on a site of Si paired with an interstitial Na", "symbol": "B_Si–Na_i", "charge": "+1", "space_group_of_the_host": "P3_221", "series": ["Local modes of B on a site of Si paired with another defect, in α-quartz SiO₂", "Local modes of B_Si–Na_i in α-quartz SiO₂, by charge", "Local modes of B_Si–Na_i(+1) across hosts"], "method": "Every value is calculated by DFT, and not measured, in the plane-wave PAW program VASP 6.6.1, and is in the meta-GGA r²SCAN unless it's under another method's name. The cell has 72 sites, on the lattice of r²SCAN in our DFT code, with one mean-value k-point, a cutoff of 500 eV and the PAW files B_GW, Na_pv, O_GW_new and Si. Its charge has a uniform background, and its forces no correction for that. Each run began with a rough one in PBEsol, from neutral atoms, whose mismatch in charge can set off a BRMIX warning there. The form and spin that it starts from were the lowest at this charge in HSE06, in a search of many sites, shapes and spins in our DFT code, on an earlier build, in which this charge is stable for some Fermi levels. That leaves out states whose carrier spreads into the host's bands. Such a search misses a lower form in about 4% of cases. r²SCAN relaxed that start, and moved the light atom (B#1) by ±0.02 Å along three axes. The other force constants began as the perfect supercell's in r²SCAN, with guessed springs for new bonds. Those that a local mode needs were then calculated, by further moves along it, until at least 95% of it lay along calculated moves. That analysis is by our own code. To compare methods, the screened hybrid HSE06 and the GGAs PBEsol and RPBE were each set to relax the defect in that cell, and to move it there along the highest of those modes, up to three (only the highest of a degenerate set), allowing for a small change in their shape. All keep that one lattice. Each method's own would change its values. There is no dispersion term, spin–orbit coupling, temperature or zero-point expansion of the lattice.", "lab_check": "For modes of heavier atoms, r²SCAN passed a check against 45 measured lines in semiconductors, with none in an oxide. It found no mode for one. Its harmonic values of the rest were 2.0% off on average and 9% at worst, and its changes between defects in one host were 8% off, with the right sign in 269 of the 270 that were over 3%. HSE06 was about 2% off, and PBEsol and RPBE 3 to 4% too low. Over both H and heavier atoms, 45 isotope shifts were 4.6% off. Most of the measured lines were read in abstracts, reviews and tables, and no mode in a gap of the host's bands was among them.", "known_error": "In 95 defects in oxides, nitrides and other crystals with wide gaps, a cell of about twice this size changed local modes by 0.5% on average and 2.6% at most, but for one that relaxed otherwise. A 2×2×2 k-mesh changed those of about 120 defects by 0.2% on average and 3% at most. Harder PAW files at 950 eV changed 115 defects' modes by 0.5% on average and 7% at most. Moving every atom changed three defects' by at most 0.2%. A mode near a band's edge can count as local in one cell and not in another, and one can be missed if it's weakly localised, above all in a gap, or if it lies mostly on a displaced neighbour. Under 1,000 cm⁻¹ HSE06's values, which come from its forces, are now and then rough. ", "definitions": "A local mode here lies outside the perfect crystal's phonon bands (over 1% above their top, or in a gap and 2.5% clear of them), and has at least 30% of its kinetic energy on the light atoms and their neighbours. The defect's other atoms may have modes of their own, which are given apart, and only where they were calculated and lie over 2% above the bands. The point group is that of the atoms within about 3 Å of the defect, to 0.05 Å. Modes that it makes degenerate are given as one, at their mean, since the cell's shape and its k-points can split them, and can lower the point group too. Wavenumbers are harmonic unless they're called anharmonic, and are for each element's commonest isotope. Whether a mode shows in infrared absorption or Raman scattering isn't calculated. A light atom's force constants and own wavenumbers are with every other atom held, along its three principal axes, and aren't lines of a spectrum. Its quartiles are those of the wavenumbers among which its kinetic energy along that axis is shared once all atoms move. Inside the host's bands these are rough, since they rest mostly on the perfect crystal's force constants, and are no sharp lines. A small v is a vacancy.", "structure_in_r²SCAN": {"shape": "One Na lies between the sites, with 6 O at 2.22 to 2.61 Å, 1 B at 2.80 Å and 1 Si at 2.83 Å. One B lies 0.76 Å from a 4-fold site of Si, with 3 O at 1.35 to 1.39 Å. Those two atoms are 2.80 Å apart.", "point_group": "C1", "atoms_Å": {"B#1": "0.000 0.000 0.000", "O#2": "0.691 0.159 -1.150", "O#3": "0.190 -1.062 0.833", "O#4": "-0.952 0.946 0.375", "Na#5": "-2.703 -0.394 0.602", "Si#6": "-1.391 1.987 1.550", "Si#7": "0.989 1.533 -1.974", "Si#8": "0.795 -2.416 1.482", "O#9": "-1.708 -1.501 -1.051"}, "largest_force_left_eV/Å": 0.009}, "electrons_in_r²SCAN": {"net_spin_μB": 1, "moments_in_the_atoms'_spheres_μB": {"O#9": 0.72}, "least_gap_within_one_spin_at_the_k_point_eV": 1.45, "energies_of_other_net_spins_above_it_unrelaxed_eV": {"3 μB": 7.07}}, "top_of_the_host's_phonon_bands_in_r²SCAN": "1226 cm⁻¹, from the force constants of a perfect cell of 144 sites. Those lack the long-range field of the longest longitudinal optical waves, which may lie higher, or in a gap. Without that field a gap among the optical bands can also close, and a mode in it then isn't listed.", "local_modes": [{"r²SCAN_wavenumber_cm⁻¹": 1398, "degeneracy": 1, "lies": "14% above the host's phonon bands", "shares_of_its_kinetic_energy": {"B#1": 0.59, "O#3": 0.17, "O#2": 0.15}, "moves_for_a_longest_of_1": {"B#1": "-0.31 -0.43 0.85", "O#2": "0.20 0.11 -0.35", "O#3": "-0.09 0.35 -0.26", "O#4": "0.06 -0.05 -0.06"}, "changes_of_bonds_with_those_moves": {"B#1–O#2": 1.35, "B#1–O#3": -1.25, "B#1–O#4": -0.24}, "direction_of_B#1's_move": "32° from the c axis", "isotopes_in_r²SCAN": [{"change": "¹⁰B in place of ¹¹B at B#1", "wavenumber_cm⁻¹": 1440, "shift_cm⁻¹": 41.7}], "by_method_cm⁻¹": {"r²SCAN": 1398, "HSE06": 1427, "PBEsol": 1360, "RPBE": 1358}, "methods'_range_as_%_of_their_mean": 5.0}, {"r²SCAN_wavenumber_cm⁻¹": 1296, "degeneracy": 1, "lies": "6% above the host's phonon bands, but so near them that the longest longitudinal optical waves, which the cell lacks, may reach it", "shares_of_its_kinetic_energy": {"B#1": 0.43, "O#3": 0.21, "O#2": 0.1, "O#4": 0.08}, "moves_for_a_longest_of_1": {"B#1": "0.66 -0.72 -0.23", "O#2": "-0.20 -0.10 0.33", "O#3": "-0.15 0.48 -0.30", "O#4": "-0.22 0.24 0.14", "Si#6": "0.01 0.04 0.04", "Si#8": "0.04 -0.06 0.01"}, "changes_of_bonds_with_those_moves": {"B#1–O#2": -0.85, "B#1–O#3": -1.08, "B#1–O#4": 1.35}, "direction_of_B#1's_move": "77° from the c axis", "isotopes_in_r²SCAN": [{"change": "¹⁰B in place of ¹¹B at B#1", "wavenumber_cm⁻¹": 1325, "shift_cm⁻¹": 28.9}, {"change": "¹⁸O in place of ¹⁶O at O#3", "wavenumber_cm⁻¹": 1281, "shift_cm⁻¹": -14.7}], "by_method_cm⁻¹": {"r²SCAN": 1296, "HSE06": 1323, "PBEsol": 1265, "RPBE": 1256}, "methods'_range_as_%_of_their_mean": 5.2}, {"r²SCAN_wavenumber_cm⁻¹": 918, "degeneracy": 1, "lies": "in the gap between the host's phonon bands, from 861 to 1062 cm⁻¹", "shares_of_its_kinetic_energy": {"O#2": 0.29, "Si#7": 0.2, "O#4": 0.16, "Si#6": 0.14, "B#1": 0.12}, "moves_for_a_longest_of_1": {"B#1": "-0.55 0.33 0.39", "O#2": "-0.01 -0.93 0.36", "O#3": "0.14 -0.04 -0.14", "O#4": "-0.19 0.50 0.50", "Si#6": "0.12 -0.36 -0.35", "Si#7": "0.11 0.55 -0.29", "Si#8": "0.01 -0.04 0.04", "O#9": "0.04 -0.10 -0.09"}, "changes_of_bonds_with_those_moves": {"B#1–O#2": 0.16, "B#1–O#4": -0.11}, "isotopes_in_r²SCAN": [{"change": "¹⁰B in place of ¹¹B at B#1", "wavenumber_cm⁻¹": 922, "shift_cm⁻¹": 4.7}], "by_method_cm⁻¹": {"r²SCAN": 918, "HSE06": 926, "PBEsol": 900, "RPBE": 888}, "methods'_range_as_%_of_their_mean": 4.2}, {"r²SCAN_wavenumber_cm⁻¹": 888, "degeneracy": 1, "lies": "in the gap between the host's phonon bands, from 861 to 1062 cm⁻¹, but so near them that the longest longitudinal optical waves, which the cell lacks, may reach it", "shares_of_its_kinetic_energy": {"Si#8": 0.2, "B#1": 0.17, "O#3": 0.16, "Si#7": 0.11, "O#2": 0.07, "O#4": 0.07, "Si#6": 0.07, "O#9": 0.03}, "moves_for_a_longest_of_1": {"B#1": "0.22 -0.80 0.56", "O#2": "-0.25 -0.37 0.31", "O#3": "0.33 -0.68 0.27", "O#4": "0.06 -0.12 -0.52", "Si#6": "-0.07 0.29 0.26", "Si#7": "0.19 0.33 -0.36", "Si#8": "-0.29 0.54 -0.31", "O#9": "-0.04 0.28 0.18"}, "changes_of_bonds_with_those_moves": {"B#1–O#3": -0.25, "B#1–O#4": 0.28}, "isotopes_in_r²SCAN": [{"change": "¹⁰B in place of ¹¹B at B#1", "wavenumber_cm⁻¹": 894, "shift_cm⁻¹": 6.7}]}], "light_atoms_in_r²SCAN": [{"atom": "B#1", "neighbours_Å": {"O#2": 1.351, "O#3": 1.363, "O#4": 1.394}, "principal_axes": [{"axis": "-0.35 -0.38 0.85", "force_constant_eV/Å²": 56.3, "own_wavenumber_cm⁻¹": 1179, "quartiles_cm⁻¹": [890, 1400, 1400]}, {"axis": "-0.61 0.78 0.10", "force_constant_eV/Å²": 44.7, "own_wavenumber_cm⁻¹": 1051, "quartiles_cm⁻¹": [870, 1110, 1300]}, {"axis": "0.71 0.49 0.51", "force_constant_eV/Å²": 13.1, "own_wavenumber_cm⁻¹": 568, "quartiles_cm⁻¹": [440, 620, 670]}]}], "bonds_by_method_Å": {"mean from B#1 to O#2, O#3 and O#4": {"r²SCAN": 1.369, "HSE06": 1.364, "PBEsol": 1.378, "RPBE": 1.38}}, "host_crystal": {"primitive_cell_Å": ["4.9192 0.0000 0.0000", "-2.4596 4.2602 0.0000", "0.0000 0.0000 5.4160"], "supercell_matrices": {"72 sites": [[-1, -2, -1], [1, 2, -1], [2, 0, -1]]}}, "run_times": ["r²SCAN relaxation, force constants and local modes, in VASP, in the small cell (73 atoms): 3,421 s on 16 vCPUs (AMD EPYC).", "HSE06 relaxation and displacements, in VASP, in the small cell (73 atoms): 4,913 s on 32 vCPUs (Intel Xeon).", "PBEsol relaxation and displacements, in VASP, in the small cell (73 atoms): 1,388 s on 16 vCPUs (Intel Xeon).", "RPBE relaxation and displacements, in VASP, in the small cell (73 atoms): 1,275 s on 16 vCPUs (AMD EPYC).", "r²SCAN single point at another spin, in VASP, in the small cell (73 atoms): 212 s on 16 vCPUs (AMD EPYC)."]}